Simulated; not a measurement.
{"formula": "LaAuZn2Ge", "space_group": "I4mm", "property": "Bader charges", "method": {"name": "r²SCAN, with Bader's analysis of the density", "program": "our DFT code", "known_error": "In our tests on over 100 crystals, our DFT code's and VASP's mean charges of an element differed by 0.01 e in the median, and by about 0.3 e at most, in perchlorates, where our DFT code's match a calculation with all the electrons."}, "notes": ["A Bader charge is not an oxidation state: in a salt it's usually smaller, and in an alloy it also counts how the atoms share the space.", "Our own script averages the atoms' charges, and gives any maximum of the density on a bond between two like atoms of a non-metal or metalloid to those atoms.", "Electrons between the atoms, as in an electride, count as an atom's unless the density has a maximum there.", "The values leave out spin–orbit coupling."], "values": {"mean_charges_e": {"La": 1.6, "Au": -1.21, "Zn": 0.2, "Ge": -0.79}, "mean_basin_volumes_Å3": {"La": 22.4, "Au": 25.8, "Zn": 15.4, "Ge": 22.0}}, "structure": {"cell": {"a": 4.264, "c": 11.091}, "sites": [["La", "2a", 0, 0, 0], ["Au", "2a", 0, 0, 0.3712], ["Zn", "4b", 0, 0.5, 0.2389], ["Ge", "2a", 0, 0, 0.6027]], "relaxed_in": "r²SCAN", "starting_structure": "a guess, made by putting other elements into another crystal's structure, and relaxing or resizing it with learned potentials"}, "ground_state": {"method": "r²SCAN", "program": "our DFT code", "energy_above_hull_meV_per_atom": 0, "magnetic_order": "none"}, "run_times": {"this_property": ["Our DFT code, r²SCAN single point with Bader charges (5 atoms, 864 k-points): 23 s on 4 vCPUs (AMD EPYC)."]}}